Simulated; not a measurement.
{"formula": "La2Ni9Ga", "space_group": "Cmmm", "property": "plasma frequency and Fermi velocity", "method": {"name": "r²SCAN", "program": "The DFT code and BoltzTraP2 26.3.1", "known_error": "In our tests on 28 metals, its plasma frequencies missed the measured ones by 13% in the median and were mostly too high, most of all in the magnets Fe and FeSn, at 1.7 and 2.6 times the measured."}, "notes": ["BoltzTraP2 interpolated the bands from 10730 irreducible k-points. The sums over the Fermi surface are at 300 K, without spin–orbit coupling. The plasma frequency is Drude's, unscreened. All electrons are taken to have one mean free path λ, which isn't calculated. Correlations that make electrons heavier are left out.", "These are the figures of the magnetic order that is given, and can change much with that order."], "caution": "The crystal's structure or ground state is in some doubt; see the notes after the results.", "structure": {"cell": {"a": 5.017, "b": 8.56, "c": 7.974}, "sites": [["La", "4k", 0, 0, 0.2374], ["Ni", "2b", 0.5, 0, 0], ["Ni", "4e", 0.25, 0.25, 0], ["Ni", "4f", 0.25, 0.25, 0.5], ["Ni", "8n", 0, 0.3306, 0.2485], ["Ga", "2c", 0.5, 0, 0.5]], "relaxed_in": "r²SCAN", "starting_structure": "a guess, made by putting other elements into another crystal's structure, and relaxing or resizing it with learned potentials"}, "values": {"plasma_frequency_eV": 3.08, "rms_fermi_velocity_1e5_m_per_s": 2.73, "resistivity_times_mean_free_path_1e-16_ohm_m2": 15.7, "lowest_plasma_frequency_eV": 2.98, "highest_plasma_frequency_eV": 3.26, "resistivity_times_mean_free_path_along_best_axis_1e-16_ohm_m2": 14.8, "resistivity_times_mean_free_path_along_worst_axis_1e-16_ohm_m2": 16.4, "spin_polarisation_of_current_percent": 15}, "ground_state": {"method": "r²SCAN", "program": "dft", "energy_above_hull_meV_per_atom": 5, "magnetic_order": "ferromagnetic"}, "notes_on_the_results": {"notes": ["The plasma frequency is 3.26 eV along b, 3.00 along a and 2.98 along c, with a root mean square of 3.08.", "The resistivity times λ is 14.8 × 10⁻¹⁶ Ω m² along b, 16.0 along a and 16.4 along c, with a harmonic mean of 15.7.", "The mean plasma frequency is 2.34 eV for the majority spin and 2.01 eV for the minority spin, which add in squares. In these sums the two spins have 0.20 and 0.50 states per eV and atom, with root-mean-square velocities of 3.87 and 2.10 × 10⁵ m/s. With one relaxation time, the current's spin polarisation is 15%, in favour of the majority spin.", "The remaining notes are on the crystal's structure and ground state.", "DFT often gives a metal weak moments that the real one lacks, so this one's may not be real."]}, "run_times": {"this_property": ["r²SCAN single point with band energies, 50 runs (12 atoms, 480 k-points, spin-polarised): from 29 s (bands at 93 k-points) to 75 s (bands at 398 k-points) on 16 vCPUs (AMD EPYC), summing to 45 min.", "BoltzTraP2, band interpolation and Boltzmann transport, 4 runs (12 atoms): from 6 s (21 bands, 93 irreducible k-points) to 12 s (22 bands, 1,379 irreducible k-points) on 4 vCPUs (AMD EPYC), summing to 32 s.", "BoltzTraP2, band interpolation and Boltzmann transport, 2 runs (12 atoms): 59 s (22 bands, 3,885 irreducible k-points) and 7.2 min (23 bands, 10,730 irreducible k-points) on 32 vCPUs.", "Together these used 16 vCPU-hours."]}}